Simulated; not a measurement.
{"series": "Diffusion of In in place of Cu, with one Cu vacancy, along grain boundaries of CuAl2 (θ phase)", "what_changes": "the boundary", "about": "These values are gathered from the members' own records, and the series may have further members that aren't given here. A pair of members is compared in the methods that have both. The methods disagree on it if two put it in opposite orders, each by more than any stated margin, and it's otherwise too close to tell if one is within that margin. Signs are counted likewise. A percentage is null where the mean size is within the margin. Agreement between methods doesn't show that they're right.", "quantities": [{"quantity": "migration barrier in the easiest direction, in eV", "methods_and_checks": ["r²SCAN forms and saddles in the DFT code, from a learned potential's search, with the other methods as single points on those structures, scaled to their own lattices. They're at 0 K, with one defect in a small periodic cell. Each migration barrier counts from the lowest state in its own cell, so a boundary that binds the mover can have a higher one than the crystal and still carry more. A migration barrier leaves out the cost of forming the defect. Antisites weren't sought beside a guest, while one of the host's own defects stands for any small group that was found with that atom less or more. Too few measurements could be compared to pass or fail our migration barriers in conducting compounds. The mean error of r²SCAN was 1.56 eV for 3 loosely measured activation energies of guests in films of TiN (205% of their size, with all of ours too high). Such measurements disagree widely, and a film may have open gaps between its grains."], "members": [{"member": "(112)[1-10] symmetric tilt boundary", "note": "At the boundary its lowest form is In on Al and an empty site of Cu, which in r²SCAN is 0.71 eV under the lowest listed one with no antisite. In the perfect crystal its lowest form is Al on Cu, In on Al and an empty site of Cu. For In in place of Cu, with one Cu vacancy, at the boundary: in this narrow cell it can travel through its periodic image, by a closed row of displaced atoms or by leaving a part of itself behind, which is no lone defect's route. Such forms, and the hops whose proposed paths do so, were set aside. For In in place of Cu, with one Cu vacancy, at the boundary: its lowest form has an atom on another element's site, and might come apart. Such forms weren't sought systematically, so other cells may have one that was missed. In r²SCAN, at the relaxations' settings, it lies 0.28 eV under the lowest relaxed form with none, from which its barriers would be that much lower. The relaxed hops of its routes don't pass that form, so its barriers assume equilibrium between the forms, and leaving it may take more. For In in place of Cu, with one Cu vacancy, at the boundary: its route along [11-1] passes a form with an atom on another element's site, and such routes weren't sought systematically. At the boundary a lone Cu vacancy's lowest route passes through antisites in r²SCAN. Those weren't sought systematically beside the guest, so the guest's barrier may be too high, and its values don't compare with that vacancy's.", "r²SCAN": 2.25, "PBEsol": 2.21, "RPBE": 1.95}, {"member": "Σ5 (310)[001] symmetric tilt boundary", "note": "In the perfect crystal its lowest form is Al on Cu, In on Al and an empty site of Cu. For In in place of Cu, with one Cu vacancy, at the boundary: its route along [001] passes a form with an atom on another element's site, and such routes weren't sought systematically. At the boundary a lone Cu vacancy's lowest route passes through antisites in r²SCAN. Those weren't sought systematically beside the guest, so the guest's barrier may be too high, and its values don't compare with that vacancy's.", "r²SCAN": 1.71, "PBEsol": 1.69, "RPBE": 1.4}, {"member": "(211) twin boundary", "note": "At the boundary its lowest form is Al on Cu, In on Al and an empty site of Cu, which in r²SCAN is 0.13 eV under the lowest listed one with no antisite. In the perfect crystal its lowest form is Al on Cu, In on Al and an empty site of Cu. For In in place of Cu, with one Cu vacancy, at the boundary: its lowest form has an atom on another element's site, and might come apart. Such forms weren't sought systematically, so other cells may have one that was missed. In r²SCAN, at the relaxations' settings, it lies 0.13 eV under the lowest relaxed form with none, from which its barriers would be that much lower. The relaxed hops of its routes don't pass that form, so its barriers assume equilibrium between the forms, and leaving it may take more. For In in place of Cu, with one Cu vacancy, at the boundary: its route along [01-1] passes a form with an atom on another element's site, and such routes weren't sought systematically. At the boundary a lone Cu vacancy's lowest route passes through antisites in r²SCAN. Those weren't sought systematically beside the guest, so the guest's barrier may be too high, and its values don't compare with that vacancy's.", "r²SCAN": 1.7, "PBEsol": 1.66, "RPBE": 1.45}], "agreement": {"margin": 0.05, "all methods": {"on_each_member's_sign": {"agree": 3, "disagree": 0}, "on_each_pair's_order": {"agree": 2, "disagree": 0, "too_close_to_tell": 1}}, "PBEsol against r²SCAN": {"on_each_member's_sign": {"agree": 3, "disagree": 0}, "on_each_pair's_order": {"agree": 2, "disagree": 0, "too_close_to_tell": 1}, "mean_difference": -0.0333, "mean_absolute_difference_as_percent_of_the_mean_size": 1.8, "mean_absolute_difference_in_changes_between_members_as_percent_of_their_mean_size": 3.6}, "RPBE against r²SCAN": {"on_each_member's_sign": {"agree": 3, "disagree": 0}, "on_each_pair's_order": {"agree": 2, "disagree": 0, "too_close_to_tell": 1}, "mean_difference": -0.287, "mean_absolute_difference_as_percent_of_the_mean_size": 15.2, "mean_absolute_difference_in_changes_between_members_as_percent_of_their_mean_size": 10.9}}}, {"quantity": "segregation energy of the lowest state, in eV (negative where it's bound)"}, {"quantity": "migration barrier in the easiest direction less the perfect crystal's, in eV", "methods_and_checks": ["r²SCAN forms and saddles in the DFT code, from a learned potential's search, with the other methods as single points on those structures, scaled to their own lattices. They're at 0 K, with one defect in a small periodic cell. Each migration barrier counts from the lowest state in its own cell, so a boundary that binds the mover can have a higher one than the crystal and still carry more. A migration barrier leaves out the cost of forming the defect. Antisites weren't sought beside a guest, while one of the host's own defects stands for any small group that was found with that atom less or more. Too few measurements could be compared to pass or fail our migration barriers in conducting compounds. The mean error of r²SCAN was 1.56 eV for 3 loosely measured activation energies of guests in films of TiN (205% of their size, with all of ours too high). Such measurements disagree widely, and a film may have open gaps between its grains."], "members": [{"member": "(112)[1-10] symmetric tilt boundary", "note": "At the boundary its lowest form is In on Al and an empty site of Cu, which in r²SCAN is 0.71 eV under the lowest listed one with no antisite. In the perfect crystal its lowest form is Al on Cu, In on Al and an empty site of Cu. For In in place of Cu, with one Cu vacancy, at the boundary: in this narrow cell it can travel through its periodic image, by a closed row of displaced atoms or by leaving a part of itself behind, which is no lone defect's route. Such forms, and the hops whose proposed paths do so, were set aside. For In in place of Cu, with one Cu vacancy, at the boundary: its lowest form has an atom on another element's site, and might come apart. Such forms weren't sought systematically, so other cells may have one that was missed. In r²SCAN, at the relaxations' settings, it lies 0.28 eV under the lowest relaxed form with none, from which its barriers would be that much lower. The relaxed hops of its routes don't pass that form, so its barriers assume equilibrium between the forms, and leaving it may take more. For In in place of Cu, with one Cu vacancy, at the boundary: its route along [11-1] passes a form with an atom on another element's site, and such routes weren't sought systematically. For In in place of Cu, with one Cu vacancy, in the perfect crystal: its lowest form has an atom on another element's site, and might come apart. Such forms weren't sought systematically, so other cells may have one that was missed. In r²SCAN, at the relaxations' settings, it lies 0.76 eV under the lowest relaxed form with none, from which its barriers would be that much lower. For In in place of Cu, with one Cu vacancy, in the perfect crystal: its route in any direction passes a form with an atom on another element's site, and such routes weren't sought systematically. At the boundary a lone Cu vacancy's lowest route passes through antisites in r²SCAN. Those weren't sought systematically beside the guest, so the guest's barrier may be too high, and its values don't compare with that vacancy's.", "r²SCAN": 1.15, "PBEsol": 0.98, "RPBE": 0.92}, {"member": "Σ5 (310)[001] symmetric tilt boundary", "note": "In the perfect crystal its lowest form is Al on Cu, In on Al and an empty site of Cu. For In in place of Cu, with one Cu vacancy, at the boundary: its route along [001] passes a form with an atom on another element's site, and such routes weren't sought systematically. For In in place of Cu, with one Cu vacancy, in the perfect crystal: its lowest form has an atom on another element's site, and might come apart. Such forms weren't sought systematically, so other cells may have one that was missed. In r²SCAN, at the relaxations' settings, it lies 0.76 eV under the lowest relaxed form with none, from which its barriers would be that much lower. For In in place of Cu, with one Cu vacancy, in the perfect crystal: its route in any direction passes a form with an atom on another element's site, and such routes weren't sought systematically. At the boundary a lone Cu vacancy's lowest route passes through antisites in r²SCAN. Those weren't sought systematically beside the guest, so the guest's barrier may be too high, and its values don't compare with that vacancy's.", "r²SCAN": 0.61, "PBEsol": 0.46, "RPBE": 0.37}, {"member": "(211) twin boundary", "note": "At the boundary its lowest form is Al on Cu, In on Al and an empty site of Cu, which in r²SCAN is 0.13 eV under the lowest listed one with no antisite. In the perfect crystal its lowest form is Al on Cu, In on Al and an empty site of Cu. For In in place of Cu, with one Cu vacancy, at the boundary: its lowest form has an atom on another element's site, and might come apart. Such forms weren't sought systematically, so other cells may have one that was missed. In r²SCAN, at the relaxations' settings, it lies 0.13 eV under the lowest relaxed form with none, from which its barriers would be that much lower. The relaxed hops of its routes don't pass that form, so its barriers assume equilibrium between the forms, and leaving it may take more. For In in place of Cu, with one Cu vacancy, at the boundary: its route along [01-1] passes a form with an atom on another element's site, and such routes weren't sought systematically. For In in place of Cu, with one Cu vacancy, in the perfect crystal: its lowest form has an atom on another element's site, and might come apart. Such forms weren't sought systematically, so other cells may have one that was missed. In r²SCAN, at the relaxations' settings, it lies 0.76 eV under the lowest relaxed form with none, from which its barriers would be that much lower. For In in place of Cu, with one Cu vacancy, in the perfect crystal: its route in any direction passes a form with an atom on another element's site, and such routes weren't sought systematically. At the boundary a lone Cu vacancy's lowest route passes through antisites in r²SCAN. Those weren't sought systematically beside the guest, so the guest's barrier may be too high, and its values don't compare with that vacancy's.", "r²SCAN": 0.6, "PBEsol": 0.43, "RPBE": 0.42}], "agreement": {"margin": 0.05, "all methods": {"on_each_member's_sign": {"agree": 3, "disagree": 0}, "on_each_pair's_order": {"agree": 2, "disagree": 0, "too_close_to_tell": 1}}, "PBEsol against r²SCAN": {"on_each_member's_sign": {"agree": 3, "disagree": 0}, "on_each_pair's_order": {"agree": 2, "disagree": 0, "too_close_to_tell": 1}, "mean_difference": -0.163, "mean_absolute_difference_as_percent_of_the_mean_size": 20.8, "mean_absolute_difference_in_changes_between_members_as_percent_of_their_mean_size": 3.6}, "RPBE against r²SCAN": {"on_each_member's_sign": {"agree": 3, "disagree": 0}, "on_each_pair's_order": {"agree": 2, "disagree": 0, "too_close_to_tell": 1}, "mean_difference": -0.217, "mean_absolute_difference_as_percent_of_the_mean_size": 27.5, "mean_absolute_difference_in_changes_between_members_as_percent_of_their_mean_size": 10.9}}}, {"quantity": "activation energy of that mover's dilute flux in the easiest direction less the perfect crystal's, in eV (with the segregation energy counted)", "methods_and_checks": ["r²SCAN forms and saddles in the DFT code, from a learned potential's search, with the other methods as single points on those structures, scaled to their own lattices. They're at 0 K, with one defect in a small periodic cell. Each migration barrier counts from the lowest state in its own cell, so a boundary that binds the mover can have a higher one than the crystal and still carry more. A migration barrier leaves out the cost of forming the defect. Antisites weren't sought beside a guest, while one of the host's own defects stands for any small group that was found with that atom less or more. Too few measurements could be compared to pass or fail our migration barriers in conducting compounds. The mean error of r²SCAN was 1.56 eV for 3 loosely measured activation energies of guests in films of TiN (205% of their size, with all of ours too high). Such measurements disagree widely, and a film may have open gaps between its grains. "], "members": [{"member": "(112)[1-10] symmetric tilt boundary", "note": "At the boundary its lowest form is In on Al and an empty site of Cu, which in r²SCAN is 0.71 eV under the lowest listed one with no antisite. In the perfect crystal its lowest form is Al on Cu, In on Al and an empty site of Cu. For In in place of Cu, with one Cu vacancy, at the boundary: in this narrow cell it can travel through its periodic image, by a closed row of displaced atoms or by leaving a part of itself behind, which is no lone defect's route. Such forms, and the hops whose proposed paths do so, were set aside. For In in place of Cu, with one Cu vacancy, at the boundary: its lowest form has an atom on another element's site, and might come apart. Such forms weren't sought systematically, so other cells may have one that was missed. In r²SCAN, at the relaxations' settings, it lies 0.28 eV under the lowest relaxed form with none, from which its barriers would be that much lower. The relaxed hops of its routes don't pass that form, so its barriers assume equilibrium between the forms, and leaving it may take more. For In in place of Cu, with one Cu vacancy, at the boundary: its route along [11-1] passes a form with an atom on another element's site, and such routes weren't sought systematically. For In in place of Cu, with one Cu vacancy, in the perfect crystal: its lowest form has an atom on another element's site, and might come apart. Such forms weren't sought systematically, so other cells may have one that was missed. In r²SCAN, at the relaxations' settings, it lies 0.76 eV under the lowest relaxed form with none, from which its barriers would be that much lower. For In in place of Cu, with one Cu vacancy, in the perfect crystal: its route in any direction passes a form with an atom on another element's site, and such routes weren't sought systematically. At the boundary a lone Cu vacancy's lowest route passes through antisites in r²SCAN. Those weren't sought systematically beside the guest, so the guest's barrier may be too high, and its values don't compare with that vacancy's.", "r²SCAN": 0.1, "PBEsol": -0.08, "RPBE": 0.02}, {"member": "Σ5 (310)[001] symmetric tilt boundary", "note": "In the perfect crystal its lowest form is Al on Cu, In on Al and an empty site of Cu. For In in place of Cu, with one Cu vacancy, at the boundary: its route along [001] passes a form with an atom on another element's site, and such routes weren't sought systematically. For In in place of Cu, with one Cu vacancy, in the perfect crystal: its lowest form has an atom on another element's site, and might come apart. Such forms weren't sought systematically, so other cells may have one that was missed. In r²SCAN, at the relaxations' settings, it lies 0.76 eV under the lowest relaxed form with none, from which its barriers would be that much lower. For In in place of Cu, with one Cu vacancy, in the perfect crystal: its route in any direction passes a form with an atom on another element's site, and such routes weren't sought systematically. At the boundary a lone Cu vacancy's lowest route passes through antisites in r²SCAN. Those weren't sought systematically beside the guest, so the guest's barrier may be too high, and its values don't compare with that vacancy's.", "r²SCAN": -0.07, "PBEsol": -0.27, "RPBE": -0.22}, {"member": "(211) twin boundary", "note": "At the boundary its lowest form is Al on Cu, In on Al and an empty site of Cu, which in r²SCAN is 0.13 eV under the lowest listed one with no antisite. In the perfect crystal its lowest form is Al on Cu, In on Al and an empty site of Cu. For In in place of Cu, with one Cu vacancy, at the boundary: its lowest form has an atom on another element's site, and might come apart. Such forms weren't sought systematically, so other cells may have one that was missed. In r²SCAN, at the relaxations' settings, it lies 0.13 eV under the lowest relaxed form with none, from which its barriers would be that much lower. The relaxed hops of its routes don't pass that form, so its barriers assume equilibrium between the forms, and leaving it may take more. For In in place of Cu, with one Cu vacancy, at the boundary: its route along [01-1] passes a form with an atom on another element's site, and such routes weren't sought systematically. For In in place of Cu, with one Cu vacancy, in the perfect crystal: its lowest form has an atom on another element's site, and might come apart. Such forms weren't sought systematically, so other cells may have one that was missed. In r²SCAN, at the relaxations' settings, it lies 0.76 eV under the lowest relaxed form with none, from which its barriers would be that much lower. For In in place of Cu, with one Cu vacancy, in the perfect crystal: its route in any direction passes a form with an atom on another element's site, and such routes weren't sought systematically. At the boundary a lone Cu vacancy's lowest route passes through antisites in r²SCAN. Those weren't sought systematically beside the guest, so the guest's barrier may be too high, and its values don't compare with that vacancy's.", "r²SCAN": -0.19, "PBEsol": -0.33, "RPBE": -0.23}], "agreement": {"margin": 0.05, "all methods": {"on_each_member's_sign": {"agree": 2, "disagree": 1}, "on_each_pair's_order": {"agree": 2, "disagree": 0, "too_close_to_tell": 1}}, "PBEsol against r²SCAN": {"on_each_member's_sign": {"agree": 2, "disagree": 1}, "on_each_pair's_order": {"agree": 3, "disagree": 0}, "mean_difference": -0.173, "mean_absolute_difference_as_percent_of_the_mean_size": 144.4, "mean_absolute_difference_in_changes_between_members_as_percent_of_their_mean_size": 20.7}, "RPBE against r²SCAN": {"on_each_member's_sign": {"agree": 2, "disagree": 0, "too_close_to_tell": 1}, "on_each_pair's_order": {"agree": 2, "disagree": 0, "too_close_to_tell": 1}, "mean_difference": -0.09, "mean_absolute_difference_as_percent_of_the_mean_size": 75.0, "mean_absolute_difference_in_changes_between_members_as_percent_of_their_mean_size": 37.9}}}]}